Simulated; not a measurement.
{"formula": "BaGa4Sb2O12", "space_group": "I4/m", "property": "effective masses", "method": {"name": "r²SCAN without spin–orbit coupling or phonons, as the bare bands' conductivity masses, averaged over each edge's carriers at 300 K", "program": "The DFT code and BoltzTraP2 26.3.1", "known_error": "In our tests against HSE06 with spin–orbit coupling, r²SCAN's mean masses were 8% off for the electrons of 12 semiconductors and 13% off for the holes of nine, which were mostly too light."}, "notes": ["A carrier's mass is the harmonic mean over directions.", "The distance to the next band is the least at one k-point, among the states within 0.1 eV of the edge.", "The remaining notes are on the crystal's structure and ground state.", "The gap in r²SCAN is typically 20 to 30% too narrow, by our tests."], "values": {"electron_mass_mₑ": 0.33, "electron_masses_by_direction_mₑ": {"in the ab plane": 0.35, "along c": 0.29}, "electron_density_of_states_mass_mₑ": 0.32, "effective_density_of_conduction_states_at_300_K_per_cm3": 4.6e+18, "conduction_bottom_at": "Γ", "distance_to_the_next_conduction_band_eV": 1.9, "hole_mass_mₑ": 2.9, "hole_masses_by_direction_mₑ": {"in the ab plane": 2.8, "along c": 3.2}, "hole_density_of_states_mass_mₑ": 2.6, "effective_density_of_valence_states_at_300_K_per_cm3": 1.1e+20, "valence_top_at": "Γ", "distance_to_the_next_valence_band_eV": 0.12}, "structure": {"cell": {"a": 10.071, "c": 9.047}, "sites": [["Ba", "4e", 0, 0, 0.2174], ["Ga", "16i", 0.1496, 0.3361, 0.1656], ["Sb", "8h", 0.166, 0.6511, 0], ["O", "8h", 0.1516, 0.197, 0], ["O", "8h", 0.1592, 0.4576, 0], ["O", "16i", 0.0411, 0.6695, 0.168], ["O", "16i", 0.1533, 0.2012, 0.3351]], "relaxed_in": "r²SCAN", "starting_structure": "a guess, made by putting other elements into another crystal's structure, and relaxing or resizing it with learned potentials"}, "ground_state": {"method": "r²SCAN", "program": "dft", "energy_above_hull_meV_per_atom": 0, "magnetic_order": "none"}, "run_times": {"this_property": ["r²SCAN single point with band energies, 6 runs (38 atoms, 3×3×3 k-mesh): from 12 s (bands at 20 k-points) to 65 s (bands at 320 k-points) on 16 vCPUs (AMD EPYC), summing to 3.6 min.", "BoltzTraP2, band interpolation and Boltzmann transport (38 atoms, 10 bands, 270 irreducible k-points): 11 s on 4 vCPUs (AMD EPYC).", "Together these used 59 vCPU-minutes."]}}